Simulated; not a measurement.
{"formula": "ScIr2Ga4", "space_group": "R-3m", "property": "orbital make-up of the electronic states", "method": {"name": "r²SCAN, with Löwdin's projections of the states", "program": "our DFT code", "known_error": "In our tests on 61 crystals, our DFT code and VASP agreed within 0.05 eV on a centre and 1 point on a share nine times in ten, but another choice of orbitals often changes a share by 10 to 60% of itself, and typically moves a centre by 0.1 eV, or by 0.3 for an early metal's d and 0.7 for a metal's p."}, "notes": ["Our DFT code projects the states on free atoms' orbitals, made orthogonal by Löwdin's method, and our own script averages over energy, so counts and shares are approximate.", "A shell's centre is the mean energy of the middle 80% of its filled states, over all its element's atoms, and its marks are the means around their 10% and 90% points. Its count includes its share of the bonds, so a formally empty shell has one too.", "Energies are from the Fermi level, and states are counted down to −12 eV, or −17 for Sc 3d, Ga 4s and Ga 4p. A shell may have gaps between its marks, so its centre is a mean and needn't be a level. Weight in a distant band can pull a mark far out, and the centre too.", "Densities of states are of both spins, and are converged to about 5%, except beside narrow peaks and in dips. Those at the Fermi level are averaged over about 0.1 eV, so beside a steep edge they take in its tail.", "The rest of the states lies in shells that aren't named, such as most elements' outer s, or in no orbital, as between the atoms. Most metals' empty p shells aren't projected on, so their neighbours' counts and shares take in part of that weight.", "The d shell of Sc is wide enough to take in part of the neighbours' states, so its weight in the filled states and at the Fermi level can be too high.", "These states are calculated without spin–orbit coupling, which would split Ir 5d."], "values": {"filled_shells": {"Sc 3d": {"electrons_per_atom": 2.0, "centre_eV": -2.66, "lower_mark_eV": -6.7, "upper_mark_eV": -0.3}, "Ir 5d": {"electrons_per_atom": 8.1, "centre_eV": -2.95, "lower_mark_eV": -5.2, "upper_mark_eV": -1.3}, "Ga 4s": {"electrons_per_atom": 1.1, "centre_eV": -7.16, "lower_mark_eV": -9.8, "upper_mark_eV": -3.2}, "Ga 4p": {"electrons_per_atom": 2.1, "centre_eV": -3.82, "lower_mark_eV": -8.2, "upper_mark_eV": -0.6}}, "states_at_the_fermi_level_per_eV_per_atom": 0.42, "mean_states_per_eV_per_atom_in_ranges_from_the_fermi_level": {"−1.5 to 0 eV": 0.48, "−0.3 to 0 eV": 0.47, "0 to 0.3 eV": 0.38, "0 to 1.5 eV": 0.27}, "shares_at_the_fermi_level_percent": {"Ga 4p": 38, "Ir 5d": 27, "Sc 3d": 22, "Ga 4s": 7, "the rest": 6}, "states_at_the_fermi_level_per_eV_per_atom_of_its_element": {"Sc 3d": 0.64, "Ir 5d": 0.41, "Ga 4s": 0.054, "Ga 4p": 0.28}}, "structure": {"cell": {"a": 4.316, "c": 20.858}, "sites": [["Sc", "3a", 0, 0, 0], ["Ir", "6c", 0, 0, 0.2549], ["Ga", "6c", 0, 0, 0.1343], ["Ga", "6c", 0, 0, 0.3932]], "relaxed_in": "r²SCAN", "starting_structure": "a guess, made by putting other elements into another crystal's structure, and relaxing or resizing it with learned potentials"}, "ground_state": {"method": "r²SCAN", "program": "our DFT code", "energy_above_hull_meV_per_atom": 5, "magnetic_order": "none"}, "notes_on_the_results": {"notes": ["Within 1.5 eV of the Fermi level the density of states, per eV and atom and averaged over about 0.1 eV, is highest (0.57) at −0.70 eV. Within 1.5 eV of the Fermi level it is lowest (0.16) at +1.20 eV."]}, "run_times": {"this_property": ["Our DFT code, r²SCAN single point with density of states (7 atoms, 10×10×10 k-mesh, 18×18×18 k-mesh for the density of states): 21 s on 16 vCPUs (AMD EPYC)."]}}